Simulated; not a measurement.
{"material": "Pm-3m KZnF₃(100) on R-3m AgScO₂(01-12)", "family": "junctions of semiconductors and insulators", "design": {"substrate": "AgScO2", "film": "KZnF3", "fit": 1}, "method": "One abrupt interface between two stoichiometric slabs in vacuum, at 0 K, with the film strained to the substrate. Indices are on the axes of each space group's standard setting. Each crystal was relaxed beforehand in r²SCAN+rVV10 in VASP. The learned potential PET-MAD ranked its faces and endings, and with D3 chose the arrangement, and but for magnetic metals and some other magnets set the film's thinning and inner displacements and each slab's far face, which DFT holds as they are. r²SCAN+rVV10 in our DFT code (PAW, 480 eV, dipole correction) relaxed up to 6 Å on each side of the interface, and the same atoms of each slab alone, for up to three pairs of endings. The values are those of the pair with the highest work of separation less the cost of its two cuts, which is the potential's less what the bare slabs gain in DFT. Band edges are those of the unstrained bulk crystals in HSE06, plus any spin–orbit shift from r²SCAN in VASP, lined up by the atoms' potentials in each slab's middle, and followed to the interface along any field there.", "check_against_measurements": {"summary": "The valence offsets were compared with published measurements on 103 pairs, whatever face was measured, and the conduction offsets on 40, many of them derived from measured gaps. They were 0.91 and 0.93 eV off (root mean square). Half of the valence offsets were within 0.38 eV, but 19 missed by over 1 eV, and the worst by 3.9 eV. Sorted afterwards, those with a face that is said to be made neutral by a partly filled plane, or with a warning of a field, did no better than predicting no change, and those with a gap of over 6 eV were about 1.2 eV off. The work and the dipole are unchecked. About a fifth of the library was added after this comparison: most of its magnets, ordered alloys and semimetals, every crystal of over 24 atoms, and those with Pr, Nd or a noble gas.", "properties": {"valence offset": {"bar": "missed, with a mean error in a change of 0.92 eV, against a bar of 0.35 and 1.76 for predicting no change", "least_change_taken_as_resolved": "0.95 eV"}, "conduction offset": {"bar": "missed, with a mean error in a change of 0.70 eV, against a bar of 0.35 and 1.42 for predicting no change", "least_change_taken_as_resolved": "0.95 eV"}}}, "known_limit": "Our DFT code often warns that a k-mesh, which is shifted off Γ, lacks the crystal's symmetry. For 107 bulk crystals with that warning, the HSE06 gaps were within 0.1 eV of VASP's. Its effect on the slabs is untested.", "warnings": ["Nothing tests how far the two crystals would react in time, or whether this interface could be grown. Other faces, endings or oxygen contents can give very different values."], "caution": "Some of these results are doubtful; see the notes after them.", "substrate": {"formula": "AgScO2", "space_group": "R-3m", "lattice_lengths_A": [3.199, 3.199, 18.572], "face": "(01-12)", "cells_in_the_ending": 1, "outer_planes_before_relaxing": "O, AgSc at 0.6 Å, O at 1.2 Å, O at 2.7 Å", "on_the_relaxed_bare_face": "each element's outermost atom lies at a depth of 0.0 Å for O, 0.6 Å for Sc and 0.6 Å for Ag", "hse06_gap_eV": 3.52, "r2scan_rvv10_gap_without_spin_orbit_coupling_eV": 2.52, "spin_orbit_coupling_included": true, "bare_ionisation_energy_eV": 6.1, "bare_electron_affinity_eV": 2.58}, "film": {"formula": "KZnF3", "space_group": "Pm-3m", "lattice_lengths_A": [4.034, 4.034, 4.034], "face": "(100)", "cells_in_the_ending": 1, "outer_planes_before_relaxing": "ZnF₂, KF at 2.0 Å", "on_the_relaxed_bare_face": "each element's outermost atom lies at a depth of 0.0 Å for F, 0.1 Å for Zn and 2.0 Å for K", "note": "The lattice lengths are the unstrained crystal's, and the bare levels the strained film's.", "hse06_gap_eV": 6.38, "r2scan_rvv10_gap_without_spin_orbit_coupling_eV": 4.61, "spin_orbit_coupling_included": true, "bare_ionisation_energy_eV": 8.44, "bare_electron_affinity_eV": 2.06}, "fit": "5 cells of KZnF₃(100) on 4 of AgScO₂(01-12), with [02-1] along [4-1-3-1], in 82.7 Å² and 237 atoms; the film is strained by +1.3% and +0.3% in the plane and −0.4% along its normal", "values": {"valence_offset_eV": -2.41, "conduction_offset_eV": 0.44, "work_of_separation_J_per_m2": 1.0, "shortest_distance_across_A": 1.94, "interface_dipole_eV": -0.07, "alignment": "straddling (type I), with the lower conduction edge in AgScO₂ and the higher valence edge in AgScO₂"}, "standard_errors": {}, "definitions": {"valence_offset_eV": "The film's valence edge less the substrate's.", "conduction_offset_eV": "The film's conduction edge less the substrate's.", "work_of_separation_J_per_m2": "The energy to part the interface into two relaxed slabs, with the film still strained.", "shortest_distance_across_A": "The shortest distance between an atom of the substrate and one of the film.", "interface_dipole_eV": "How far joining raises the film's levels against the substrate's, from where a common vacuum level puts them."}, "search": ["the learned potential PET-MAD, with D3's dispersion, relaxed 32 placings of 2 pairs of endings, and has a work of separation of 1.05 J/m² for this one", "AgScO₂ ends, before relaxing and in one cell of its face, in O, AgSc at 0.6 Å, O at 1.2 Å, O at 2.7 Å", "KZnF₃ ends, before relaxing and in one cell of its face, in ZnF₂, KF at 2.0 Å"], "other_endings": ["in the same DFT with KZnF₃ ending in KF, ZnF₂ at 2.0 Å, which ranks 0.55 J/m² behind: valence offset −2.36 eV, conduction offset +0.50 eV, dipole −1.43 eV and work of separation 0.45 J/m², with a bare ionisation energy of 7.03 eV for KZnF₃ and F–Sc nearest across (its joined cell's furthest atom, of F, moved 0.57 Å)"], "bonding": "shortest distance across 1.94 Å (Zn–O, the film's atom first); contacts within 1.17 times their covalent radii and 0.7 Å of both atoms' shortest: Zn–O 2.4 per nm² at 1.94–2.00 Å, F–Sc 4.8 per nm² at 2.15–2.26 Å, Zn–Ag 2.4 per nm² at 2.96–3.12 Å", "structure": {"cell_A": [[6.399, 6.46, 0.0], [-6.399, 6.46, 0.0], [0.0, 0.0, 50.4]], "symbols": "O Ag Sc O O Ag Sc O O Ag Sc O O Ag Sc O O Ag Sc O O Ag Sc O O Ag Sc O O Ag Sc O O Ag Sc O O Ag Sc O O Ag Sc O O Ag Sc O O Ag Sc O O Ag Sc O O Ag Sc O O Ag Sc O O Ag Sc O O Ag Sc O O Ag Sc O O Ag Sc O O Ag Sc O O Ag Sc O O Ag Sc O O Ag Sc O O Ag Sc O O Ag Sc O O Ag Sc O O Ag Sc O K F Zn F F K F Zn F F K F Zn F F K F Zn F F K F Zn F F K F Zn F F K F Zn F F K F Zn F F K F Zn F F K F Zn F F K F Zn F F K F Zn F F K F Zn F F K F Zn F F K F Zn F F K F Zn F F K F Zn F F K F Zn F F K F Zn F F K F Zn F F K F Zn F F K F Zn F F K F Zn F F K F Zn F F K F Zn F F", "substrate_atoms": 112, "positions_from_the_learned_potential_A": [[-0.0, 10.08, 6.74], [-0.0, 8.11, 7.32], [-1.6, 11.14, 7.33], [0.0, 12.54, 7.77], [-1.6, 10.93, 9.35], [-1.6, 8.95, 9.93], [-0.0, 12.22, 9.85], [-1.6, 6.96, 10.46], [-0.0, 11.73, 11.92], [-0.0, 9.75, 12.51], [-1.6, 6.52, 12.51], [-0.0, 7.77, 13.1], [4.8, 6.06, 14.58], [-1.6, 10.54, 15.17], [-0.0, 7.31, 15.17], [-1.6, 8.56, 15.76], [-3.2, 6.86, 17.23], [-0.0, 11.34, 17.82], [-1.6, 8.11, 17.82], [-0.0, 9.36, 18.41], [-1.62, 7.67, 19.87], [4.81, 5.68, 20.43], [-0.0, 8.89, 20.48], [-1.61, 10.17, 21.03], [-3.19, 8.53, 22.53], [-3.21, 6.54, 22.94], [-1.58, 9.83, 23.08], [0.03, 10.94, 23.52], [3.2, 3.62, 6.74], [-3.2, 8.11, 7.32], [1.6, 4.68, 7.33], [3.2, 6.08, 7.77], [1.6, 4.47, 9.35], [1.6, 2.49, 9.93], [3.2, 5.76, 9.85], [-4.8, 6.96, 10.46], [3.2, 5.27, 11.92], [3.2, 3.29, 12.51], [-4.8, 6.52, 12.51], [-3.2, 7.77, 13.1], [1.6, 6.06, 14.58], [1.6, 4.08, 15.17], [-3.2, 7.31, 15.17], [1.6, 2.1, 15.76], [0.0, 0.4, 17.23], [3.2, 4.88, 17.82], [1.6, 1.65, 17.82], [-3.2, 9.36, 18.41], [-4.8, 7.67, 19.88], [1.59, 5.65, 20.47], [-3.21, 8.92, 20.49], [1.58, 3.68, 21.12], [-0.04, 2.05, 22.58], [-0.01, 0.01, 23.0], [1.56, 3.23, 23.18], [3.13, 4.48, 23.73], [-3.2, 3.62, 6.74], [3.2, 8.11, 7.32], [1.6, 11.14, 7.33], [-3.2, 6.08, 7.77], [1.6, 10.93, 9.35], [1.6, 8.95, 9.93], [-3.2, 5.76, 9.85], [1.6, 6.96, 10.46], [-3.2, 5.27, 11.92], [-3.2, 3.29, 12.51], [1.6, 6.52, 12.51], [3.2, 7.77, 13.1], [-4.8, 6.06, 14.58], [1.6, 10.54, 15.17], [3.2, 7.31, 15.17], [1.6, 8.56, 15.76], [0.0, 6.86, 17.23], [-3.2, 4.88, 17.82], [1.6, 8.11, 17.82], [3.2, 9.36, 18.41], [1.6, 7.64, 19.87], [-4.79, 5.66, 20.42], [3.2, 8.87, 20.47], [1.61, 10.12, 20.98], [-0.03, 8.51, 22.53], [0.01, 6.49, 22.91], [1.65, 9.81, 23.05], [-3.22, 4.57, 23.37], [-0.0, 3.62, 6.74], [-0.0, 1.65, 7.32], [-1.6, 4.68, 7.33], [0.0, 6.08, 7.77], [-1.6, 4.47, 9.35], [-1.6, 2.49, 9.93], [-0.0, 5.76, 9.85], [4.8, 6.96, 10.46], [-0.0, 5.27, 11.92], [-0.0, 3.29, 12.51], [4.8, 6.52, 12.51], [-0.0, 1.31, 13.1], [-1.6, 6.06, 14.58], [-1.6, 4.08, 15.17], [-0.0, 0.85, 15.17], [-1.6, 2.1, 15.76], [3.2, 6.86, 17.23], [-0.0, 4.88, 17.82], [-1.6, 1.65, 17.82], [-0.0, 2.9, 18.41], [4.81, 7.65, 19.86], [-1.61, 5.68, 20.41], [-0.0, 2.43, 20.49], [-1.58, 3.69, 20.99], [3.27, 8.46, 22.5], [3.17, 6.47, 23.04], [-1.65, 3.41, 23.05], [-0.06, 4.58, 23.75], [-3.31, 4.03, 43.48], [4.37, 7.9, 43.66], [4.37, 7.9, 41.68], [-1.39, 3.38, 41.63], [2.45, 8.55, 41.63], [-3.31, 4.02, 39.62], [4.37, 7.9, 39.66], [4.37, 7.9, 37.65], [-1.39, 3.38, 37.65], [2.45, 8.55, 37.65], [-3.31, 4.02, 35.64], [4.37, 7.9, 35.64], [4.37, 7.9, 33.63], [-1.39, 3.38, 33.63], [2.45, 8.55, 33.63], [-3.31, 4.02, 31.62], [4.37, 7.9, 31.62], [4.36, 7.92, 29.64], [-1.37, 3.37, 29.66], [2.44, 8.56, 29.63], [-3.28, 4.08, 27.61], [4.32, 8.1, 27.62], [4.49, 7.69, 25.69], [-1.64, 2.99, 25.18], [1.99, 8.77, 24.89], [0.53, 2.73, 43.48], [-4.59, 6.61, 43.66], [-4.59, 6.61, 41.68], [-3.95, 8.55, 41.63], [-0.11, 0.79, 41.63], [0.53, 2.73, 39.62], [-4.59, 6.61, 39.66], [-4.59, 6.61, 37.65], [-3.95, 8.55, 37.65], [-0.11, 0.79, 37.65], [0.53, 2.73, 35.64], [-4.59, 6.61, 35.64], [-4.59, 6.61, 33.63], [-3.95, 8.55, 33.63], [-0.11, 0.79, 33.63], [0.53, 2.73, 31.62], [-4.59, 6.61, 31.62], [-4.57, 6.63, 29.62], [-3.96, 8.56, 29.67], [-0.13, 0.78, 29.59], [0.54, 2.7, 27.65], [-4.5, 6.81, 27.61], [-4.54, 6.52, 25.61], [1.99, 2.18, 25.07], [-0.06, 0.61, 25.71], [1.81, 6.61, 43.48], [3.09, 4.03, 43.66], [3.09, 4.03, 41.68], [3.73, 5.96, 41.63], [1.17, 4.67, 41.63], [1.81, 6.61, 39.62], [3.09, 4.02, 39.66], [3.09, 4.02, 37.65], [3.73, 5.96, 37.65], [1.17, 4.67, 37.65], [1.81, 6.61, 35.64], [3.09, 4.02, 35.64], [3.09, 4.02, 33.63], [3.73, 5.96, 33.63], [1.17, 4.67, 33.63], [1.81, 6.61, 31.62], [3.09, 4.02, 31.62], [3.1, 4.01, 29.6], [3.71, 5.97, 29.55], [1.19, 4.67, 29.53], [1.74, 6.67, 27.71], [3.31, 3.79, 27.56], [3.02, 4.16, 25.64], [3.67, 6.05, 26.0], [1.2, 4.67, 26.14], [-0.75, 11.78, 43.48], [0.53, 9.19, 43.66], [0.53, 9.19, 41.68], [1.17, 11.13, 41.63], [-1.39, 9.84, 41.63], [-0.75, 11.77, 39.62], [0.53, 9.19, 39.66], [0.53, 9.19, 37.65], [1.17, 11.13, 37.65], [-1.39, 9.84, 37.65], [-0.75, 11.78, 35.64], [0.53, 9.19, 35.64], [0.53, 9.19, 33.63], [1.17, 11.13, 33.63], [-1.39, 9.84, 33.63], [-0.75, 11.78, 31.62], [0.53, 9.19, 31.62], [0.52, 9.2, 29.66], [1.19, 11.15, 29.58], [-1.38, 9.86, 29.68], [-0.72, 11.78, 27.75], [0.45, 9.16, 27.67], [0.34, 9.29, 25.72], [1.18, 11.13, 26.02], [-1.56, 9.48, 25.29], [-2.03, 7.9, 43.48], [-0.75, 5.32, 43.66], [-0.75, 5.32, 41.68], [-0.11, 7.26, 41.63], [-2.67, 5.96, 41.63], [-2.03, 7.9, 39.62], [-0.75, 5.32, 39.66], [-0.75, 5.32, 37.65], [-0.11, 7.26, 37.65], [-2.67, 5.96, 37.65], [-2.03, 7.9, 35.64], [-0.75, 5.32, 35.64], [-0.75, 5.32, 33.63], [-0.11, 7.26, 33.63], [-2.67, 5.96, 33.63], [-2.03, 7.9, 31.62], [-0.75, 5.32, 31.62], [-0.75, 5.29, 29.59], [-0.12, 7.23, 29.61], [-2.67, 5.95, 29.62], [-1.99, 7.8, 27.63], [-0.9, 5.19, 27.54], [-0.59, 5.37, 25.5], [-0.06, 7.26, 25.77], [-2.62, 6.1, 25.66]], "relaxed_positions_A": [[-0.0, 10.08, 6.74], [-0.0, 8.11, 7.32], [-1.6, 11.14, 7.33], [0.0, 12.54, 7.77], [-1.6, 10.93, 9.35], [-1.6, 8.95, 9.93], [-0.0, 12.22, 9.85], [-1.6, 6.96, 10.46], [0.0, 11.73, 11.92], [0.0, 9.75, 12.51], [-1.6, 6.52, 12.51], [0.0, 7.77, 13.1], [4.8, 6.06, 14.58], [-1.6, 10.54, 15.17], [0.0, 7.31, 15.17], [-1.6, 8.56, 15.76], [-3.2, 6.86, 17.23], [0.0, 11.34, 17.82], [-1.6, 8.11, 17.82], [0.0, 9.36, 18.41], [-1.62, 7.67, 19.88], [4.81, 5.67, 20.44], [-0.0, 8.88, 20.47], [-1.61, 10.16, 21.05], [-3.2, 8.52, 22.53], [-3.22, 6.52, 22.93], [-1.58, 9.81, 23.08], [0.03, 10.89, 23.6], [3.2, 3.62, 6.74], [-3.2, 8.11, 7.32], [1.6, 4.68, 7.33], [3.2, 6.08, 7.77], [1.6, 4.47, 9.35], [1.6, 2.49, 9.93], [3.2, 5.76, 9.85], [-4.8, 6.96, 10.46], [3.2, 5.27, 11.92], [3.2, 3.29, 12.51], [-4.8, 6.52, 12.51], [-3.2, 7.77, 13.1], [1.6, 6.06, 14.58], [1.6, 4.08, 15.17], [-3.2, 7.31, 15.17], [1.6, 2.1, 15.76], [0.0, 0.4, 17.23], [3.2, 4.88, 17.82], [1.6, 1.65, 17.82], [-3.2, 9.36, 18.41], [-4.8, 7.66, 19.89], [1.6, 5.64, 20.46], [-3.21, 8.91, 20.48], [1.58, 3.67, 21.13], [-0.04, 2.01, 22.58], [0.01, -0.03, 23.03], [1.55, 3.21, 23.17], [3.13, 4.47, 23.71], [-3.2, 3.62, 6.74], [3.2, 8.11, 7.32], [1.6, 11.14, 7.33], [-3.2, 6.08, 7.77], [1.6, 10.93, 9.35], [1.6, 8.95, 9.93], [-3.2, 5.76, 9.85], [1.6, 6.96, 10.46], [-3.2, 5.27, 11.92], [-3.2, 3.29, 12.51], [1.6, 6.52, 12.51], [3.2, 7.77, 13.1], [-4.8, 6.06, 14.58], [1.6, 10.54, 15.17], [3.2, 7.31, 15.17], [1.6, 8.56, 15.76], [0.0, 6.86, 17.23], [-3.2, 4.88, 17.82], [1.6, 8.11, 17.82], [3.2, 9.36, 18.41], [1.6, 7.63, 19.87], [-4.79, 5.65, 20.43], [3.21, 8.87, 20.46], [1.61, 10.11, 20.99], [-0.02, 8.49, 22.54], [0.02, 6.47, 22.89], [1.65, 9.79, 23.05], [-3.22, 4.56, 23.37], [-0.0, 3.62, 6.74], [-0.0, 1.65, 7.32], [-1.6, 4.68, 7.33], [0.0, 6.08, 7.77], [-1.6, 4.47, 9.35], [-1.6, 2.49, 9.93], [-0.0, 5.76, 9.85], [4.8, 6.96, 10.46], [0.0, 5.27, 11.92], [0.0, 3.29, 12.51], [4.8, 6.52, 12.51], [0.0, 1.31, 13.1], [-1.6, 6.06, 14.58], [-1.6, 4.08, 15.17], [0.0, 0.85, 15.17], [-1.6, 2.1, 15.76], [3.2, 6.86, 17.23], [0.0, 4.88, 17.82], [-1.6, 1.65, 17.82], [0.0, 2.9, 18.41], [4.81, 7.64, 19.87], [-1.6, 5.67, 20.41], [-0.0, 2.42, 20.49], [-1.58, 3.69, 21.0], [3.27, 8.45, 22.51], [3.2, 6.46, 23.06], [-1.64, 3.4, 23.05], [-0.06, 4.56, 23.74], [-3.31, 4.03, 43.45], [4.36, 7.91, 43.63], [4.37, 7.91, 41.66], [-1.39, 3.38, 41.6], [2.45, 8.55, 41.6], [-3.31, 4.03, 39.59], [4.37, 7.91, 39.64], [4.37, 7.91, 37.63], [-1.39, 3.38, 37.63], [2.45, 8.55, 37.63], [-3.31, 4.03, 35.62], [4.37, 7.91, 35.62], [4.37, 7.91, 33.61], [-1.39, 3.38, 33.61], [2.45, 8.55, 33.61], [-3.31, 4.03, 31.6], [4.37, 7.91, 31.6], [4.36, 7.92, 29.6], [-1.37, 3.37, 29.66], [2.43, 8.56, 29.62], [-3.26, 4.07, 27.57], [4.31, 8.1, 27.59], [4.47, 7.67, 25.64], [-1.64, 2.98, 25.18], [2.0, 8.78, 24.92], [0.53, 2.74, 43.45], [-4.59, 6.62, 43.63], [-4.59, 6.61, 41.66], [-3.95, 8.55, 41.6], [-0.11, 0.8, 41.6], [0.53, 2.74, 39.59], [-4.59, 6.61, 39.64], [-4.59, 6.61, 37.63], [-3.95, 8.55, 37.63], [-0.11, 0.8, 37.63], [0.53, 2.74, 35.62], [-4.59, 6.61, 35.62], [-4.59, 6.61, 33.61], [-3.95, 8.55, 33.61], [-0.11, 0.8, 33.61], [0.53, 2.74, 31.6], [-4.59, 6.61, 31.6], [-4.57, 6.63, 29.59], [-3.96, 8.57, 29.67], [-0.13, 0.78, 29.57], [0.53, 2.7, 27.61], [-4.48, 6.83, 27.6], [-4.54, 6.54, 25.58], [2.01, 2.17, 25.09], [-0.08, 0.62, 25.74], [1.81, 6.62, 43.45], [3.08, 4.03, 43.63], [3.09, 4.03, 41.66], [3.73, 5.97, 41.6], [1.17, 4.68, 41.6], [1.81, 6.61, 39.59], [3.09, 4.03, 39.64], [3.09, 4.03, 37.63], [3.73, 5.97, 37.63], [1.17, 4.68, 37.63], [1.81, 6.61, 35.62], [3.09, 4.03, 35.62], [3.09, 4.03, 33.61], [3.73, 5.97, 33.61], [1.17, 4.68, 33.61], [1.81, 6.61, 31.6], [3.09, 4.03, 31.6], [3.1, 4.01, 29.57], [3.71, 5.97, 29.54], [1.19, 4.68, 29.53], [1.72, 6.69, 27.68], [3.3, 3.78, 27.56], [3.01, 4.15, 25.63], [3.67, 6.03, 26.02], [1.2, 4.68, 26.14], [-0.75, 11.78, 43.45], [0.52, 9.2, 43.63], [0.53, 9.2, 41.66], [1.17, 11.14, 41.6], [-1.39, 9.84, 41.6], [-0.75, 11.78, 39.59], [0.53, 9.2, 39.64], [0.53, 9.2, 37.63], [1.17, 11.14, 37.63], [-1.39, 9.84, 37.63], [-0.75, 11.78, 35.62], [0.53, 9.2, 35.62], [0.53, 9.2, 33.61], [1.17, 11.14, 33.61], [-1.39, 9.84, 33.61], [-0.75, 11.78, 31.6], [0.53, 9.2, 31.6], [0.52, 9.21, 29.63], [1.19, 11.15, 29.58], [-1.37, 9.87, 29.68], [-0.72, 11.78, 27.73], [0.44, 9.18, 27.64], [0.33, 9.35, 25.68], [1.19, 11.17, 26.04], [-1.59, 9.49, 25.32], [-2.03, 7.91, 43.45], [-0.75, 5.32, 43.63], [-0.75, 5.32, 41.66], [-0.11, 7.26, 41.6], [-2.67, 5.97, 41.6], [-2.03, 7.9, 39.59], [-0.75, 5.32, 39.64], [-0.75, 5.32, 37.63], [-0.11, 7.26, 37.63], [-2.67, 5.97, 37.63], [-2.03, 7.91, 35.62], [-0.75, 5.32, 35.62], [-0.75, 5.32, 33.61], [-0.11, 7.26, 33.61], [-2.67, 5.97, 33.61], [-2.03, 7.91, 31.6], [-0.75, 5.32, 31.6], [-0.75, 5.3, 29.57], [-0.12, 7.24, 29.6], [-2.67, 5.96, 29.62], [-1.99, 7.81, 27.6], [-0.89, 5.2, 27.54], [-0.59, 5.39, 25.48], [-0.06, 7.28, 25.76], [-2.6, 6.09, 25.67]], "largest_force_eV_per_A": 0.066}, "notes_on_the_results": {"warnings": ["The crystals have begun to react or mix, and the values include that. These atoms have lost at least half of their shortest bonds to their own crystal, and are bonded to the other: 1 F of KZnF₃ (from Zn to Sc)."]}, "run_times": ["structure search with the learned potential PET-MAD and D3 (237 atoms): 523 s on 16 vCPUs (AMD EPYC).", "r²SCAN+rVV10 potentials and edges of a bulk crystal in our DFT code, 2 runs (4 to 5 atoms): 5 to 6 s each on 16 vCPUs (AMD EPYC).", "HSE06 band edges of a bulk crystal in our DFT code, 2 runs (4 to 5 atoms): 7 to 9 s each on 16 vCPUs (AMD EPYC).", "r²SCAN+rVV10 relaxation of a slab in our DFT code, 5 runs (112 to 237 atoms): 62 to 657 s each on 16 vCPUs (AMD EPYC, Intel Xeon).", "r²SCAN+rVV10 single point of a slab in our DFT code, 2 runs (237 atoms): 324 to 407 s each on 60 vCPUs (Intel Xeon).", "r²SCAN+rVV10 single point of a slab in our DFT code, 3 runs (112 to 125 atoms): 91 to 160 s each on 16 vCPUs (AMD EPYC, Intel Xeon)."]}